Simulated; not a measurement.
{"material": "C2/m NbAs₂(20-1) on R-3m RbNdSe₂(10-11)", "family": "metals on semiconductors and insulators", "design": {"substrate": "RbNdSe2", "film": "NbAs2", "fit": 1}, "method": "One abrupt interface between two stoichiometric slabs in vacuum, at 0 K, with the film strained to the substrate. Indices are on the axes of each space group's standard setting. Each crystal was relaxed beforehand in r²SCAN+rVV10 in VASP. The learned potential PET-MAD ranked its faces and endings, and with D3 chose the arrangement, and but for magnetic metals and some other magnets set the film's thinning and inner displacements and each slab's far face, which DFT holds as they are. r²SCAN+rVV10 in our DFT code (PAW, 480 eV, dipole correction) relaxed up to 6 Å on each side of the interface, and the same atoms of each slab alone, for up to three pairs of endings. The values are those of the pair with the highest work of separation less the cost of its two cuts, which is the potential's less what the bare slabs gain in DFT. Band edges are those of the unstrained bulk crystals in HSE06, plus any spin–orbit shift from r²SCAN in VASP, lined up by the atoms' potentials in each slab's middle, and followed to the interface along any field there.", "check_against_measurements": {"summary": "The barriers were compared with published measurements on 249 pairs, whatever face was measured and with a pair's two barriers related by its measured gap, and were 0.45 eV off for electrons and 0.53 for holes (root mean square), with the largest misses on wide gaps. Their differences between two substrates under one metal beat predicting none, though for electrons only narrowly without the gaps of over 5 eV, but those between two metals on one substrate didn't: they were 0.44 eV off against 0.38, though 70% of those measured at 0.2 eV or more had the right sign. The works were compared with those of 62 pairs, mostly from liquid drops on ceramics or glass and then raised by 28% (the median by which the solid metals' calculated surface energies exceed their liquids' measured surface tensions), and were 0.76 J/m² too high on average, most of all on nitrides, SiC and diamond, and their differences were worse than predicting none (1.04 against 0.54 J/m²). The dipole is unchecked. Where two metals' barriers were calculated to differ by 0.65 eV or more, the measured difference was typically a third of that, so a ranking of metals is the calculation's, and may not hold in real contacts. The 25 electron barriers that were calculated at 0.6 eV or less, with 1.5 eV or more for holes, were 0.5 eV too low on average. About a fifth of the library was added after this comparison: most of its magnets, ordered alloys and semimetals, every crystal of over 24 atoms, and those with Pr, Nd or a noble gas. Eleven electron barriers with those metals, seven of them Cr's, were then 0.77 eV off, or 0.43 without Cr on BN, which was 2.2 eV too low. Three more were stopped unfinished.", "properties": {"electron barrier": {"bar": "missed, with an error in a change of substrate of 0.63 eV, against a bar of 0.40 and 1.31 for predicting no change", "least_change_taken_as_resolved": "0.65 eV"}, "hole barrier": {"bar": "missed, with an error in a change of substrate of 0.80 eV, against a bar of 0.40 and 1.71 for predicting no change", "least_change_taken_as_resolved": "0.8 eV"}}, "failed": {"a barrier's change between two metals on one substrate": "an error of 0.44 eV, against a bar of 0.40 and 0.38 for predicting no change", "work of separation": "an error in a change of 1.04 J/m², against a bar of 0.45 and 0.54 for predicting no change"}}, "known_limit": "Against measurements of liquid metals on crystals with a gap, this method's works of separation did worse than predicting no change. They are those of ideal, clean faces, and can be many times the measured ones, above all on diamond, SiC and nitrides.", "warnings": ["The 4f electrons of Nd are held in the core, as for a trivalent atom, by pslibrary's PAW files with an added f projector that was set by agreement with VASP.", "In real RbNdSe₂, 4f levels can lie inside this gap, which may then be narrower, and neither code has them.", "Nothing tests how far the two crystals would react in time, or whether this interface could be grown. Other faces, endings or oxygen contents can give very different values."], "caution": "Some of these results are doubtful; see the notes after them.", "substrate": {"formula": "RbNdSe2", "space_group": "R-3m", "lattice_lengths_A": [4.344, 4.344, 23.773], "face": "(10-11)", "cells_in_the_ending": 2, "outer_planes_before_relaxing": "Rb, Se₂ at 0.9 Å, Nd₂ at 1.9 Å, Se₂ at 2.8 Å", "on_the_relaxed_bare_face": "each element's outermost atom lies at a depth of 0.0 Å for Rb, 0.9 Å for Se and 2.1 Å for Nd", "hse06_gap_eV": 2.51, "r2scan_rvv10_gap_without_spin_orbit_coupling_eV": 2.18, "spin_orbit_coupling_included": true, "bare_ionisation_energy_eV": 4.6, "bare_electron_affinity_eV": 2.1}, "film": {"formula": "NbAs2", "space_group": "C2/m", "lattice_lengths_A": [9.362, 3.405, 7.82], "face": "(20-1)", "cells_in_the_ending": 1, "outer_planes_before_relaxing": "As₂, Nb at 0.8 Å, Nb at 1.9 Å, As₂ at 2.6 Å", "on_the_relaxed_bare_face": "each element's outermost atom lies at a depth of 0.0 Å for As and 0.8 Å for Nb", "note": "The lattice lengths are the unstrained crystal's, and the bare levels the strained film's.", "bare_work_function_eV": 5.1}, "fit": "3 cells of NbAs₂(20-1) on 2 of RbNdSe₂(10-11), with [1-32] along [01-1-1], in 69.7 Å² and 94 atoms; the film is strained by +2.5% and −2.9% in the plane and +0.4% along its normal", "values": {"electron_barrier_eV": 1.29, "hole_barrier_eV": 1.22, "work_of_separation_J_per_m2": 0.62, "shortest_distance_across_A": 2.48, "interface_dipole_eV": 1.72}, "standard_errors": {}, "definitions": {"electron_barrier_eV": "The substrate's conduction edge less the Fermi level.", "hole_barrier_eV": "The Fermi level less the substrate's valence edge.", "work_of_separation_J_per_m2": "The energy to part the interface into two relaxed slabs, with the film still strained.", "shortest_distance_across_A": "The shortest distance between an atom of the substrate and one of the film.", "interface_dipole_eV": "How far joining raises the film's levels against the substrate's, from where a common vacuum level puts them."}, "search": ["the learned potential PET-MAD, with D3's dispersion, relaxed 32 placings, and has a work of separation of 0.83 J/m² for this one", "RbNdSe₂(10-11) is made neutral by a partly filled outer plane, and ends, before relaxing and in 2 cells of its face, in Rb, Se₂ at 0.9 Å, Nd₂ at 1.9 Å, Se₂ at 2.8 Å", "NbAs₂ ends, before relaxing and in one cell of its face, in As₂, Nb at 0.8 Å, Nb at 1.9 Å, As₂ at 2.6 Å", "the potential has no spin, and was given La in place of Nd"], "other_endings": [], "bonding": "shortest distance across 2.48 Å (As–Se, the film's atom first); contacts within 1.17 times their covalent radii and 0.7 Å of both atoms' shortest: As–Se 1.4 per nm² at 2.48 Å, Nb–Se 1.4 per nm² at 2.79 Å, As–Rb 4.3 per nm² at 3.06–3.39 Å, As–Nd 5.7 per nm² at 3.09–3.67 Å", "structure": {"cell_A": [[-2.172, 8.023, 0.0], [-8.688, 0.0, 0.0], [0.0, 0.0, 46.08]], "symbols": "Rb Se Se Nd Nd Se Se Rb Rb Se Se Nd Nd Se Se Rb Rb Se Se Nd Nd Se Se Rb Rb Se Se Nd Nd Se Se Rb Rb Se Se Nd Nd Se Se Rb As As Nb Nb As As As As Nb Nb As As As As Nb Nb As As As As Nb Nb As As As As Nb Nb As As As As Nb Nb As As As As Nb Nb As As As As Nb Nb As As As As Nb Nb As As", "substrate_atoms": 40, "positions_from_the_learned_potential_A": [[-4.38, 5.22, 7.1], [-2.21, 7.55, 8.03], [-6.48, 7.62, 7.99], [-6.53, 1.04, 9.13], [-2.16, 1.13, 9.18], [-4.37, 3.07, 9.97], [-8.66, 3.0, 10.03], [-2.13, 5.55, 10.83], [-6.55, 5.57, 10.81], [-6.5, 0.06, 11.87], [-2.18, 0.06, 11.88], [-4.34, 1.95, 12.83], [-8.69, 1.95, 12.83], [-2.17, 3.74, 13.82], [-6.52, 3.74, 13.82], [-8.69, 6.26, 14.69], [-4.34, 6.26, 14.69], [-4.34, 0.75, 15.56], [-8.69, 0.75, 15.56], [-2.17, 2.54, 16.54], [-6.52, 2.54, 16.54], [-8.69, 4.33, 17.53], [-4.34, 4.33, 17.53], [-6.52, 6.85, 18.4], [-2.17, 6.85, 18.4], [-2.17, 1.34, 19.27], [-6.52, 1.34, 19.27], [-8.69, 3.16, 20.36], [-4.33, 3.17, 20.35], [-6.53, 4.98, 21.51], [-2.17, 4.86, 21.31], [-4.16, 7.38, 22.15], [-8.82, 7.45, 22.01], [-8.62, 1.84, 23.02], [-4.41, 1.92, 22.99], [-6.58, 3.64, 24.26], [-2.13, 3.2, 24.51], [-4.09, 5.3, 24.92], [-9.1, 5.51, 24.71], [-6.5, 7.41, 24.75], [-4.42, 7.9, 38.98], [-5.23, 2.18, 38.81], [-2.68, 2.35, 38.19], [-6.93, 3.34, 37.09], [-4.32, 3.49, 36.49], [-3.09, 0.51, 36.27], [-0.66, 0.79, 34.38], [-3.76, 3.13, 34.16], [-3.3, 0.62, 33.56], [-5.4, 4.31, 32.45], [-4.95, 1.8, 31.84], [-1.56, 1.46, 31.62], [-5.61, 4.43, 29.74], [-4.36, 1.41, 29.55], [-1.8, 1.63, 28.93], [-6.07, 2.59, 27.93], [-3.57, 2.67, 27.12], [-4.27, 7.86, 26.99], [-8.77, 2.55, 38.98], [-3.06, 4.86, 38.81], [-9.2, 5.03, 38.19], [-4.76, 6.02, 37.09], [-2.15, 6.17, 36.49], [-0.92, 3.19, 36.27], [-7.17, 3.47, 34.38], [-1.58, 5.8, 34.16], [-1.13, 3.29, 33.56], [-3.23, 6.99, 32.45], [-2.78, 4.47, 31.84], [-8.06, 4.14, 31.63], [-3.46, 7.1, 29.71], [-2.26, 4.14, 29.45], [-8.31, 4.26, 28.92], [-3.86, 5.27, 27.65], [-9.88, 5.49, 27.08], [-8.57, 2.4, 26.88], [-6.6, 5.23, 38.98], [-9.57, 7.53, 38.81], [-7.02, 7.7, 38.19], [-0.42, 0.67, 37.09], [-6.5, 0.82, 36.49], [-7.43, 5.86, 36.27], [-5.0, 6.14, 34.38], [-5.93, 0.45, 34.16], [-7.65, 5.97, 33.56], [-7.57, 1.64, 32.45], [-9.3, 7.15, 31.84], [-5.88, 6.81, 31.63], [-7.85, 1.77, 29.78], [-8.73, 6.74, 29.52], [-6.05, 6.91, 28.91], [-10.41, 7.99, 27.87], [-5.7, 0.11, 27.44], [-6.52, 5.01, 27.04]], "relaxed_positions_A": [[-4.38, 5.22, 7.1], [-2.21, 7.55, 8.03], [-6.48, 7.62, 7.99], [-6.53, 1.04, 9.13], [-2.16, 1.13, 9.18], [-4.37, 3.07, 9.97], [-8.66, 3.0, 10.03], [-2.13, 5.55, 10.83], [-6.55, 5.57, 10.81], [-6.5, 0.06, 11.87], [-2.18, 0.06, 11.88], [-4.34, 1.95, 12.83], [-8.69, 1.95, 12.83], [-2.17, 3.74, 13.82], [-6.52, 3.74, 13.82], [-8.69, 6.26, 14.69], [-4.34, 6.26, 14.69], [-4.34, 0.75, 15.56], [-8.69, 0.75, 15.56], [-2.17, 2.54, 16.54], [-6.52, 2.54, 16.54], [-8.69, 4.33, 17.53], [-4.34, 4.33, 17.53], [-6.52, 6.85, 18.4], [-2.17, 6.85, 18.4], [-2.17, 1.34, 19.27], [-6.52, 1.34, 19.27], [-8.71, 3.13, 20.3], [-4.34, 3.15, 20.26], [-6.55, 4.95, 21.44], [-2.18, 4.78, 21.35], [-4.15, 7.36, 22.07], [-8.85, 7.42, 21.98], [-8.65, 1.84, 22.96], [-4.47, 1.93, 22.87], [-6.6, 3.61, 24.07], [-2.2, 3.29, 24.22], [-4.14, 5.29, 24.86], [-9.08, 5.48, 24.71], [-6.47, 7.4, 24.59], [-4.37, 7.86, 38.93], [-5.18, 2.14, 38.77], [-2.63, 2.31, 38.14], [-6.88, 3.3, 37.04], [-4.27, 3.45, 36.44], [-3.04, 0.47, 36.22], [-0.6, 0.75, 34.34], [-3.7, 3.08, 34.12], [-3.25, 0.57, 33.51], [-5.35, 4.27, 32.4], [-4.9, 1.75, 31.79], [-1.49, 1.42, 31.58], [-5.56, 4.4, 29.66], [-4.31, 1.38, 29.46], [-1.74, 1.58, 28.88], [-6.01, 2.55, 27.83], [-3.49, 2.62, 26.96], [-4.22, 7.81, 26.94], [-8.72, 2.51, 38.93], [-3.0, 4.82, 38.77], [-9.14, 4.98, 38.14], [-4.71, 5.97, 37.04], [-2.1, 6.12, 36.44], [-0.86, 3.14, 36.22], [-7.12, 3.42, 34.34], [-1.53, 5.76, 34.12], [-1.08, 3.25, 33.51], [-3.18, 6.94, 32.4], [-2.73, 4.43, 31.79], [-8.01, 4.11, 31.59], [-3.42, 7.05, 29.63], [-2.19, 4.07, 29.41], [-8.23, 4.24, 28.88], [-3.81, 5.19, 27.62], [-9.85, 5.43, 27.06], [-8.62, 2.43, 26.9], [-6.54, 5.18, 38.93], [-9.52, 7.49, 38.77], [-6.97, 7.66, 38.14], [-0.36, 0.62, 37.04], [-6.44, 0.77, 36.44], [-7.38, 5.82, 36.22], [-4.95, 6.1, 34.34], [-5.88, 0.41, 34.12], [-7.59, 5.92, 33.51], [-7.52, 1.6, 32.4], [-9.25, 7.1, 31.79], [-5.82, 6.77, 31.56], [-7.78, 1.73, 29.71], [-8.68, 6.75, 29.43], [-6.03, 6.89, 28.81], [-10.36, 7.98, 27.78], [-5.67, 0.09, 27.22], [-6.46, 4.95, 26.93]], "largest_force_eV_per_A": 0.04}, "notes_on_the_results": {"warnings": ["RbNdSe₂'s bare levels, and so the dipole, are those of its partly filled plane, and may be far from a real surface's. So may the line-up, where the crystals hardly bond.", "NbAs₂ has few states at its Fermi level, which its faces, strain or doping can therefore move, and it's calculated without spin–orbit coupling.", "The joined cell has rearranged, moving an atom of Rb in RbNdSe₂ by 1.4 Å, and another search could end elsewhere."]}, "run_times": ["structure search with the learned potential PET-MAD and D3 (94 atoms): 142 s on 16 vCPUs (AMD EPYC).", "r²SCAN+rVV10 potentials and edges of a bulk crystal in our DFT code (4 atoms): 5 s on 16 vCPUs (AMD EPYC).", "HSE06 band edges of a bulk crystal in our DFT code (4 atoms): 32 s on 16 vCPUs (AMD EPYC).", "r²SCAN+rVV10 relaxation of a slab in our DFT code, 3 runs (40 to 94 atoms): 54 to 208 s each on 16 vCPUs (AMD EPYC, Intel Xeon).", "r²SCAN+rVV10 single point of a slab in our DFT code (94 atoms): 318 s on 60 vCPUs (Intel Xeon).", "r²SCAN+rVV10 single point of a slab in our DFT code, 2 runs (40 to 54 atoms): 174 to 179 s each on 16 vCPUs (Intel Xeon)."]}